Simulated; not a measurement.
{"formula": "BaSrSiO4", "space_group": "P2_12_12_1", "property": "Bader charges", "method": {"name": "r²SCAN, with Bader's analysis of the density", "program": "our DFT code", "known_error": "In our tests on over 100 crystals, our DFT code's and VASP's mean charges of an element differed by 0.01 e in the median, and by about 0.3 e at most, in perchlorates, where our DFT code's match a calculation with all the electrons."}, "notes": ["A Bader charge is not an oxidation state: in a salt it's usually smaller, and in an alloy it also counts how the atoms share the space.", "Our own script averages the atoms' charges, and gives any maximum of the density on a bond between two like atoms of a non-metal or metalloid to those atoms.", "The remaining notes are on the crystal's structure and ground state.", "The gap in r²SCAN is typically 20 to 30% too narrow, by our tests."], "structure": {"cell": {"a": 5.754, "b": 7.335, "c": 9.818}, "sites": [["Ba", "4a", 0.0119, 0.0877, 0.4147], ["Sr", "4a", 0.0152, 0.2508, 0.8031], ["Si", "4a", 0.0152, 0.5261, 0.419], ["O", "4a", 0.0072, 0.4335, 0.5717], ["O", "4a", 0.0622, 0.7434, 0.4304], ["O", "4a", 0.228, 0.9759, 0.1593], ["O", "4a", 0.2345, 0.4371, 0.3357]], "relaxed_in": "r²SCAN", "starting_structure": "a guess, made by putting other elements into another crystal's structure, and relaxing or resizing it with learned potentials"}, "values": {"mean_charges_e": {"Ba": 1.59, "Sr": 1.65, "Si": 3.28, "O": -1.63}, "mean_basin_volumes_Å3": {"Ba": 23.0, "Sr": 16.3, "Si": 2.8, "O": 15.4}}, "ground_state": {"method": "r²SCAN", "program": "our DFT code", "energy_above_hull_meV_per_atom": 0, "magnetic_order": "none"}, "run_times": {"this_property": ["Our DFT code, r²SCAN single point with Bader charges (28 atoms, 90 k-points): 18 s on 16 vCPUs (AMD EPYC)."]}}